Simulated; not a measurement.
{"film": "amorphous In–Zn oxide (In:Zn = 2:1)", "defect": "a doubly ionised oxygen vacancy", "series": "Oxygen vacancies in whole cells of amorphous In–Ga–Zn oxides, from film to film", "method": "Plane-wave PAW DFT in our DFT code, at the one k-point (¼, ¼, ¼) and at the film's own fixed lattice. r²SCAN found the structures, with the middle of a smooth cutoff at 330 eV in the searches and then at 540 eV. HSE06, DD-PBE0 and HISS are single points at those structures, at 510 eV. DD-PBE0 has 1/ε∞ = 0.246 of exact exchange, by the film's calculated ε∞, and HISS is a double range-separated hybrid. An even number of electrons was relaxed without spin, and then tested for a lower magnetic state in r²SCAN, but not in the hybrids. \"HSE06, relaxed\" has each structure converged again in HSE06. The search alone was at the k-point (½, ½, ½). A site is named by the metals about its O in the perfect film. A vacancy's site is the O's place that is left over when all O are matched to those by the least movement. The vacancy was relaxed at every O, and again with each near O halfway into it. Further starts came from a learned potential, which relaxed nine hard shakes at every O, and annealed the 16 lowest sites for 16 ps at up to 900 K. The neutral vacancy was relaxed at every O and about the lowest ionised forms, with metals drawn together, but had no anneal of its own, which may raise the level. A neutral form counts only if it keeps its electrons, though one that gives them to the conduction band may lie lower. A minimum or a hop wasn't kept if its atoms that move over 0.5 Å (16 or more, for a neutral form) form a chain across the cell, and so join their own images. A glass can relax for good when it's disturbed. So at low or limiting minima the defect was undone and the film relaxed, and any gain of over 0.05 eV was added back there, and at each minimum that is nearer to that film than to the first. That test can miss a gain, so a low site may still owe some of its depth to one. It can also find a gain that a form hadn't taken, which puts that form too high. A vacancy's O was put back in its own place and in other holes, 24 of them for the lowest sites. Hops between those minima were then tried in rounds, the likeliest to carry the flow first, by nudged elastic bands, and each saddle was converged and relaxed down both sides. It gets the lesser of their gains, and lies no lower than either. A converged elastic band also joins its own ends, at its top, and a low one that failed to was run longer, with twice the images. A band can step over a narrow saddle or a gain, or pass through a minimum or a hop that spans the cell, and so may join its ends too low. A minimum's chain across the cell was counted from the first film. But once the search had ended, up to two refused minima of charge +2 were tested further, if they lay over 0.05 eV under the lowest and had no chain as counted from a film that had relaxed for good. Each was kept if it stayed that low after more tests for a gain, and also after allowing for its change against plain vacancies in a cell four times as large. A gain that those tests found was also added back at any kept minimum that is nearer to its film than to every earlier one. The long-range barrier is the top of the lowest way that was found from a site to its own periodic image, over the cell's lowest site, without the zero-point energy. The diffusivity D is that of one defect in equilibrium on the whole periodic network, as the mean of three axes. The search aims at the lowest way in any direction, so D is often that of one channel, which repeats from cell to cell. Rates are from harmonic transition-state theory with quantum modes and no thermal expansion, times Skodje and Truhlar's tunnelling factor for a parabolic barrier. A prefactor is one saddle's rate divided by exp(−barrier/kT), so it includes the zero-point energy, which the barrier leaves out. Every method's rate has r²SCAN's prefactor, in which any other mode within 15 cm⁻¹ of zero counts as 15. The modes are the whole cell's, at the search's settings. A site's share of the time includes its vibrations' free energy, and a rate from the lowest site counts only for that site's share. Only the sites and saddles that matter most were converged at 540 eV, and have their own hybrids and modes. The rest keep the search's energies, moved as those moved on average, though a hybrid can reorder them by a few tenths of an eV. A linear fit of ours, of the hybrids' energies to interatomic distances, then picked any further minima of charge +2 that a hybrid might put under the lowest, and up to three of those were converged too. One was passed over if it lay in another relaxed film, or if its own or a neighbour's undoing showed a gain in r²SCAN, or by that fit one of over half its depth in a hybrid. No value is the fit's. It also picked saddles to converge, where their assumed heights made a hybrid's way across seem too low or too high. A step's free energy is never taken as lower than that of either end. Where unconverged minima more than halved D in that way, the weightiest were converged too. A missed hop would make D too low, and a missed deeper site too high. A real film also has rarer and deeper sites than one cell, and other defects that trap, so fewer defects should move more slowly there. A formation energy has the Fermi level at the same method's conduction edge, with the atoms at rest, counts O from ½O₂ and H from ½H₂, and has Kumagai and Oba's correction for a charge's images, as the mean over the cell's converged structures at that charge. The level is the Fermi level at which the lowest forms that were found at the two charges tie, wherever they lie in the cell. It's counted from that edge, so one in the gap is negative. D is the vacancy's, as the net flow of O that it carries, and not a tracer's. D at the edge is for the Fermi level at the conduction edge, if the ionised vacancy freely becomes the cell's lowest neutral one, which is assumed not to move. That one's hops would raise it, and a lower neutral form would lower it. It leaves out the charge +1, and the change in vibrations between those two. In, Ga and Zn count as bonded to O within 2.65, 2.35 and 2.5 Å, and to H within 2.45, 2.2 and 2.25. A bond to O is broken or made if it passes that by 0.15 Å on both sides.", "film's_making": "The film is modelled by 8 cubic, periodic and stoichiometric cells of 168 atoms, with no surface and no hydrogen of their own. A learned potential cooled each from a melt, at 30 K/ps from 1,900 to 700 K, at no pressure. Most compositions were cooled more slowly, but those like this one then tend to crystallise. r²SCAN relaxed the cells to zero pressure, though a cube keeps a shear stress of about 1 GPa, and aged them: it put a vacancy (neutral, and +2) or a proton at each O, or a hydride beside each metal atom, relaxed, undid that and relaxed again, and kept any form that was over 0.04 eV lower with no O–O or metal–metal bond. A wider search can still find lower ones. A sputtered or ALD film isn't made so, and its structure may differ.", "known_errors": "An ionised vacancy's change fills much of so small a cell, so one cell's figures are rough. In six cells of different compositions, r²SCAN's search went on with more starts at every O, about 65% more hops and a longer anneal at 1,000 K. That found a lower way across in three, by 0.10 to 0.32 eV, and moved the barrier by 0.13 eV (root mean square; 9%) and D at 300 °C by 0.9 of a decade. In 12 cells the lowest site and the two weightiest saddles were converged again in a cell eight times as large, in r²SCAN at the lower cutoff and with no new search. The heights of 19 saddles moved by 0.27 eV (root mean square; 19% of the mean barrier), and by up to 0.8, while 5 didn't converge. None of those cells was of lowered density. A minimum that is nearer to several relaxed films than to the first takes the greatest of their gains, which may be too much. At the search's own sites every method takes r²SCAN's gain, which the lowest has in about a third of the cells. Some of a site's depth in a hybrid may be a gain of the film's that r²SCAN lacks. The remaining tests were of single hops in such films. At the full cutoff and with opposite finite differences, 12 hops' r²SCAN prefactors moved by 0.08 of a decade (root mean square; 20%), but the harmonic approximation itself wasn't tested. At the same structures, 31 r²SCAN barriers differed in VASP by 0.05 eV (root mean square; 6%). Against the RPA at the same structures, 36 barriers of defects with H were on average 12% lower in r²SCAN, and 7 to 8% in HSE06 and DD-PBE0, while HISS's scattered by 12%. For 24 of bare vacancies, the root mean square difference was 5% in HSE06 and DD-PBE0, 10% in r²SCAN and 14% in HISS.", "lab_check": "We found no measured barrier or rate that is known to be this defect's, so these values are unchecked. Models of films' anneals and transistors' drift that were built on like calculations have missed their tests against measurements.", "cell": {"name": "cell 5", "atoms": "In48 Zn24 O96", "side_Å": 12.98, "film's_density_g/cm³": 6.48, "defects_per_cm³": "5e+20"}, "search": "681 relaxations and 620 tried hops gave 476 minima and 272 saddles that were kept. Of those, 4 sites and 16 tops were converged at 540 eV and kept, which in r²SCAN at 300 °C have 96% of the defect's time and 41% of the resistance. The main ones are given.", "lowest_sites": [{"site": "O 124 (In2Zn2)", "film's_change": {"furthest_move": "O by 1.61 Å", "move_over_0.5_Å": "10 O, 1 Zn and 2 In", "bonds_broken": "8 In–O and 3 Zn–O", "bonds_made": "5 In–O and 3 Zn–O"}, "over_the_lowest_eV": {"r²SCAN": 0.0, "HSE06": 0.08, "DD-PBE0": 0.07, "HISS": 0.06, "HSE06, relaxed": 0.04}, "share_of_the_defect's_time_in_r²SCAN": {"100 °C": "78%", "400 °C": "34%"}, "notes": ["Here or in a minimum beside it the film itself has relaxed for good, for which 0.29 eV, from the search, was added to every method's energy."]}, {"site": "O 149 (In3Zn)", "film's_change": {"furthest_move": "O by 1.53 Å", "move_over_0.5_Å": "5 O and 1 In", "bonds_broken": "5 In–O and 2 Zn–O", "bonds_made": "3 In–O and 1 Zn–O"}, "over_the_lowest_eV": {"r²SCAN": 0.03, "HSE06": 0.0, "DD-PBE0": 0.0, "HISS": 0.0, "HSE06, relaxed": 0.0}, "share_of_the_defect's_time_in_r²SCAN": {"100 °C": "6%", "400 °C": "4%"}}, {"site": "O 100 (In4)", "film's_change": {"furthest_move": "O by 2.10 Å", "move_over_0.5_Å": "7 O, 3 In and 2 Zn", "bonds_broken": "7 In–O and 2 Zn–O", "bonds_made": "8 In–O and 2 Zn–O"}, "over_the_lowest_eV": {"r²SCAN": 0.18, "HSE06": 0.4, "DD-PBE0": 0.39, "HISS": 0.6, "HSE06, relaxed": 0.32}, "share_of_the_defect's_time_in_r²SCAN": {"100 °C": "15%", "400 °C": "55%"}, "notes": ["Here or in a minimum beside it the film itself has relaxed for good, for which 0.14 eV, from the search, was added to every method's energy."]}], "lowest_way_across_in_r²SCAN": {"steps": 9, "sites": "O 74 (In3Zn), O 149 (In3Zn), O 100 (In4), O 118 (In2Zn2), O 74 (In3Zn)"}, "limiting_steps": [{"step": "O moves into the vacancy", "top": "a saddle", "sites": ["In2Zn2", "In3Zn"], "O_moves_Å": 1.9, "film's_change": {"furthest_move": "O by 1.90 Å", "move_over_0.5_Å": "3 O and 1 Zn", "bonds_broken": "4 In–O and 1 Zn–O", "bonds_made": "2 In–O"}, "moving_O's_metals": "Zn at 1.92 Å (4 O), In at 1.98 Å (5 O), In at 2.51 Å (6 O)", "atoms_within_3.5_Å_of_the_moving_O_xyz": "O 0.00 0.00 0.00; Zn -0.19 -1.25 -1.45; In 1.48 1.31 0.17; In -2.03 1.30 -0.70; Zn -0.88 0.48 2.45; O -2.08 -0.73 -1.47; O -2.41 0.28 1.20; O -0.46 -2.69 -0.04; In 0.94 -2.14 1.47; O 0.82 1.38 2.37; In -2.32 -1.74 0.57; O 1.90 1.10 -2.07; O -0.45 -1.41 2.78; O -0.96 3.00 0.27", "imaginary_wavenumber_cm⁻¹": 143, "over_the_lowest_site_eV": {"r²SCAN": 1.02, "HSE06": 1.27, "DD-PBE0": 1.26, "HISS": 1.51, "HSE06, relaxed": 1.28}, "prefactor_from_r²SCAN's_lowest_site_THz": {"100 °C": 440.0, "200 °C": 360.0, "300 °C": 320.0, "400 °C": 300.0}, "share_of_the_network's_resistance_in_r²SCAN": {"100 °C": "36%", "400 °C": "13%"}}, {"step": "O moves into the vacancy", "top": "a saddle", "sites": ["In2Zn2", "In3Zn"], "O_moves_Å": 1.89, "film's_change": {"furthest_move": "O by 1.89 Å", "move_over_0.5_Å": "3 O", "bonds_broken": "3 In–O", "bonds_made": "2 In–O"}, "moving_O's_metals": "Zn at 1.93 Å (4 O), In at 1.98 Å (5 O), In at 2.50 Å (6 O)", "atoms_within_3.5_Å_of_the_moving_O_xyz": "O 0.00 0.00 0.00; Zn -0.19 -1.25 -1.45; In 1.47 1.32 0.17; In -2.02 1.30 -0.70; O -2.08 -0.73 -1.47; Zn -0.88 0.49 2.47; O -2.40 0.28 1.21; O -0.46 -2.68 -0.04; In 0.94 -2.12 1.47; O 0.81 1.39 2.37; In -2.32 -1.73 0.56; O 1.89 1.11 -2.07; O -0.44 -1.40 2.79; O -0.98 3.02 0.28", "imaginary_wavenumber_cm⁻¹": 143, "over_the_lowest_site_eV": {"r²SCAN": 1.01, "HSE06": 1.25, "DD-PBE0": 1.24, "HISS": 1.5, "HSE06, relaxed": 1.26}, "prefactor_from_r²SCAN's_lowest_site_THz": {"100 °C": 110.0, "200 °C": 91.0, "300 °C": 81.0, "400 °C": 75.0}, "share_of_the_network's_resistance_in_r²SCAN": {"100 °C": "16%", "400 °C": "6%"}, "sets_the_barrier_in": ["r²SCAN"]}, {"step": "O moves into the vacancy", "top": "a saddle", "sites": ["In3Zn", "In2Zn2"], "O_moves_Å": 1.9, "film's_change": {"furthest_move": "O by 1.90 Å", "move_over_0.5_Å": "4 O and 1 Zn", "bonds_broken": "2 In–O and 1 Zn–O", "bonds_made": "4 In–O and 1 Zn–O"}, "moving_O's_metals": "Zn at 1.92 Å (4 O), In at 1.98 Å (5 O), In at 2.57 Å (6 O)", "atoms_within_3.5_Å_of_the_moving_O_xyz": "O 0.00 0.00 0.00; Zn -0.21 -1.23 -1.46; In 1.50 1.29 0.18; In -2.09 1.33 -0.69; Zn -0.88 0.45 2.40; O -2.12 -0.69 -1.49; O -2.44 0.29 1.16; O -0.47 -2.68 -0.07; In 0.95 -2.18 1.46; O 0.81 1.34 2.36; In -2.32 -1.75 0.56; O 1.90 1.06 -2.05; O -0.46 -1.45 2.74; O -0.96 3.00 0.26", "imaginary_wavenumber_cm⁻¹": 152, "over_the_lowest_site_eV": {"r²SCAN": 1.1, "HSE06": 1.38, "DD-PBE0": 1.37, "HISS": 1.65, "HSE06, relaxed": 1.28}, "prefactor_from_r²SCAN's_lowest_site_THz": {"100 °C": 790.0, "200 °C": 610.0, "300 °C": 530.0, "400 °C": 480.0}, "share_of_the_network's_resistance_in_r²SCAN": {"100 °C": "6%", "400 °C": "6%"}}, {"step": "O moves into the vacancy", "top": "a saddle", "sites": ["In4", "In3Zn"], "O_moves_Å": 2.02, "film's_change": {"furthest_move": "O by 2.02 Å", "move_over_0.5_Å": "4 O and 1 In", "bonds_broken": "4 In–O", "bonds_made": "3 In–O"}, "moving_O's_metals": "In at 2.08 Å (5 O), In at 2.11 Å (5 O)", "atoms_within_3.5_Å_of_the_moving_O_xyz": "O 0.00 0.00 0.00; In -1.89 -0.45 0.74; In 1.08 -1.58 0.88; In 2.29 1.57 0.50; In 0.55 1.60 -2.27; O -0.78 -2.43 1.29; In -1.38 -0.90 -2.39; O 0.54 -0.37 -2.84; O 2.87 -0.42 0.63; O 0.98 2.76 -0.62; O -2.97 -0.60 -1.06; O -2.31 1.39 1.76; O 1.96 -2.65 -0.74; In 2.53 -1.01 -2.05; O -1.63 1.82 -2.48", "imaginary_wavenumber_cm⁻¹": 83, "over_the_lowest_site_eV": {"r²SCAN": 1.05, "HSE06": 1.07, "DD-PBE0": 1.07, "HISS": 1.19, "HSE06, relaxed": 1.08}, "prefactor_from_r²SCAN's_lowest_site_THz": {"100 °C": 12.0, "200 °C": 12.0, "300 °C": 12.0, "400 °C": 12.0}, "share_of_the_network's_resistance_in_r²SCAN": {"100 °C": "1%", "400 °C": "2%"}, "sets_the_barrier_in": ["HSE06", "DD-PBE0", "HISS", "HSE06, relaxed"]}], "long-range_barrier_eV": {"r²SCAN": 1.01, "HSE06": 1.07, "DD-PBE0": 1.07, "HISS": 1.19, "HSE06, relaxed": 1.08}, "its_range_across_methods": {"eV": 0.18, "percent_of_their_mean": 16}, "that_barrier_plus_the_lowest_site's_formation_energy_eV": {"r²SCAN": 2.15, "HSE06": 2.25, "DD-PBE0": 2.84, "HISS": 3.34, "HSE06, relaxed": 2.31}, "plainly_relaxed_vacancies_over_the_lowest_site_in_r²SCAN_eV": {"least": 0.22, "median": 1.34}, "level_(+2/0)_between_the_lowest_forms,_from_the_conduction_edge_eV": {"r²SCAN": 0.71, "HSE06": 0.55, "DD-PBE0": 0.26, "HISS": 0.23, "HSE06, relaxed": 0.52}, "diffusivity": {"100 °C": {"log10_of_D_in_cm²/s": {"r²SCAN": -13.6, "HSE06": -14.7, "DD-PBE0": -14.8, "HISS": -16.4, "HSE06, relaxed": -15.0}, "range_in_decades": 2.8, "log10_of_D_at_the_edge": "the same"}, "200 °C": {"log10_of_D_in_cm²/s": {"r²SCAN": -10.9, "HSE06": -11.7, "DD-PBE0": -11.7, "HISS": -13.0, "HSE06, relaxed": -11.9}, "range_in_decades": 2.1, "log10_of_D_at_the_edge": "the same"}, "300 °C": {"log10_of_D_in_cm²/s": {"r²SCAN": -9.2, "HSE06": -9.7, "DD-PBE0": -9.7, "HISS": -10.9, "HSE06, relaxed": -9.9}, "range_in_decades": 1.6, "log10_of_D_at_the_edge": "the same"}, "400 °C": {"log10_of_D_in_cm²/s": {"r²SCAN": -8.1, "HSE06": -8.4, "DD-PBE0": -8.4, "HISS": -9.4, "HSE06, relaxed": -8.5}, "range_in_decades": 1.3, "log10_of_D_at_the_edge": "the same"}}, "Arrhenius_fit_of_D": {"activation_energy_eV": {"r²SCAN": 0.9, "HSE06": 1.06, "DD-PBE0": 1.06, "HISS": 1.16, "HSE06, relaxed": 1.07}, "log10_of_D0_in_cm²/s": {"r²SCAN": -1.3, "HSE06": -0.4, "DD-PBE0": -0.4, "HISS": -0.7, "HSE06, relaxed": -0.5}}, "notes": ["The defect was undone at 38 minima of charge +2, and gains of up to 0.34 eV were added back at 37 of all 476. Without that, r²SCAN's barrier in the search would be 1.31 eV and not 1.01.", "At 1 of the converged sites and tops the run in relaxed HSE06 failed or moved away, so the HSE06 single point stands in, plus the others' mean change on relaxing."], "run_times": ["rough r²SCAN relaxations of a search, in our DFT code, 156 runs (168 atoms): 54 to 1,818 s each on 4 vCPUs (AMD EPYC, Intel Xeon).", "rough r²SCAN searches for saddles, from guesses or nudged elastic bands, with their descents, in our DFT code, 482 runs (167 atoms): 68 to 4,389 s each on 4 vCPUs (AMD EPYC, Intel Xeon).", "rough r²SCAN nudged elastic bands with twice the images, and their saddles and descents, in our DFT code, 3 runs (167 atoms): 437 to 864 s each on 8 vCPUs (AMD EPYC).", "r²SCAN relaxation and single point, in our DFT code, 5 runs (167 atoms): 256 to 623 s each on 8 vCPUs (AMD EPYC, Intel Xeon).", "single points in HSE06, DD-PBE0, HISS, with the search for lower states, in our DFT code, 20 runs (167 atoms): 37 to 61 s each on one H100.", "HSE06 relaxation and single point, in our DFT code, 5 runs (167 atoms): 22 to 32 s each on one H100.", "the whole cell's rough r²SCAN force constants, by finite differences, in our DFT code, 19 runs (167 atoms): 133 to 185 s each on one H100.", "r²SCAN saddle search and single point, in our DFT code, 15 runs (167 atoms): 202 to 738 s each on 8 vCPUs (AMD EPYC, Intel Xeon).", "HSE06 saddle search and single point, in our DFT code, 15 runs (167 atoms): 27 to 95 s each on one H100.", "the molecule O₂ in each method, in our DFT code (2 atoms): 246 s on 8 vCPUs (AMD EPYC)."]}